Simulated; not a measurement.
{"formula": "FrK2H3", "space_group": "P-3m1", "property": "orbital make-up of the electronic states", "method": {"name": "r²SCAN+rVV10, with Löwdin's projections of the states", "program": "our DFT code", "known_error": "In our tests on 61 crystals, our DFT code and VASP agreed within 0.05 eV on a centre and 1 point on a share nine times in ten, but another choice of orbitals often changes a share by 10 to 60% of itself, and typically moves a centre by 0.1 eV, or by 0.3 for an early metal's d and 0.7 for a metal's p."}, "notes": ["Our DFT code projects the states on free atoms' orbitals, made orthogonal by Löwdin's method, and our own script averages over energy, so counts and shares are approximate.", "A shell's centre is the mean energy of the middle 80% of its filled states, over all its element's atoms, and its marks are the means around their 10% and 90% points. Its count includes its share of the bonds, so a formally empty shell has one too.", "Energies are from the valence-band top, and states are counted down to −12 eV, or −17 for K 3p. A shell may have gaps between its marks, so its centre is a mean and needn't be a level. Weight in a distant band can pull a mark far out, and the centre too.", "The shares of the highest filled and the lowest empty state are means over any states that are degenerate with them. Those within 0.3 eV can differ, since a flatter band nearby can outweigh that state.", "The values leave out spin–orbit coupling.", "The remaining notes are on the crystal's structure and ground state.", "Nearly all the compounds of Fr from which the hull is built are copies of like elements' compounds, so a missing competing phase is likelier than usual.", "The gap in r²SCAN+rVV10 is typically 20 to 30% too narrow, by our tests."], "caution": "Some of these results are doubtful; see the notes after them.", "structure": {"cell": {"a": 4.143, "c": 10.304}, "sites": [["Fr", "1a", 0, 0, 0], ["K", "2d", "1/3", "2/3", 0.3472], ["H", "1b", 0, 0, 0.5], ["H", "2d", "1/3", "2/3", 0.8031]], "relaxed_in": "r²SCAN+rVV10", "starting_structure": "a guess, made by putting other elements into another crystal's structure, with its cell estimated from like compounds, by learned potentials and a fit to DFT's volumes"}, "values": {"filled_shells": {"K 3p": {"electrons_per_atom": 6.0, "centre_eV": -13.22, "lower_mark_eV": -13.3, "upper_mark_eV": -13.1}, "H 1s": {"electrons_per_atom": 1.6, "centre_eV": -0.67, "lower_mark_eV": -1.2, "upper_mark_eV": -0.3}}, "shares_within_0.3_eV_of_the_valence_band_top_percent": {"H 1s": 89, "the rest": 11}, "shares_within_0.3_eV_of_the_conduction_band_bottom_percent": {"H 1s": 3, "the rest": 97}, "shares_of_the_highest_filled_state_percent": {"H 1s": 92, "the rest": 8}, "shares_of_the_lowest_empty_state_percent": {"the rest": 100}}, "ground_state": {"method": "r²SCAN+rVV10", "program": "our DFT code", "energy_above_hull_meV_per_atom": 19, "magnetic_order": "none"}, "notes_on_the_results": {"notes": ["The highest energy at which K 3p holds most of the states is −13.10 eV, and the next band begins 4.55 eV above that.", "The rest of the states lies in shells that aren't named, such as most elements' outer s, or in no orbital, as between the atoms. At the conduction-band bottom it is so large that the named shells are a poor description. Most metals' empty p shells aren't projected on, so their neighbours' counts and shares take in part of that weight."]}, "run_times": {"this_property": ["Our DFT code, r²SCAN+rVV10 single point with density of states (6 atoms, 147 k-points, 1,536-point k-mesh for the density of states): 8 s on 16 vCPUs (Intel Xeon)."]}}